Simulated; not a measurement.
{"series": "Adsorption of the methylaluminium chlorides on fluorinated wurtzite ZnO(10-10), with 11.9 F per nm²", "what_changes": "the number of Cl", "about": "These values are gathered from the members' own records, and the series may have further members that aren't given here. A pair of members is compared in the methods that have both. The methods disagree on it if two put it in opposite orders, each by more than any stated margin, and it's otherwise too close to tell if one is within that margin. Signs are counted likewise. A percentage is null where the mean size is within the margin. Agreement between methods doesn't show that they're right.", "quantities": [{"quantity": "adsorption energy, in eV", "methods_and_checks": ["Plane-wave PAW DFT, with one adsorbate in a periodic slab's cell. A learned potential proposed the poses, r²SCAN+rVV10 relaxed the best, and the other functionals took its lowest structure, which they relaxed again on metals and left as it was elsewhere, so another form may be lower in them. Each value is for the lowest structure found in which the adsorbate stays whole, counted from the clean slab and the free adsorbate, and is negative for binding. A member that reacted in every start, or in effect in its lowest structure, is missing. Reactions weren't searched for and no barrier was calculated, so a member with no remark on a lower product may be only metastable too. Members can also differ in their cell, as each one's coverage shows, and unlike surfaces in their slab's thickness and in how fully they're ended."], "members": [{"member": "AlMe3", "note": "0.7 per nm²; Al bonded to the surface's F at 1.78 Å, with 1 Zn–O bond of the slab opened; counted from a metastable form of the clean slab; counted from the monomer, though its vapour can be largely dimers; its class is unchecked against measurements", "r²SCAN+rVV10": -1.64, "rev-vdW-DF2": -1.49, "RPBE-D3": -1.45, "HSE06-D3": -1.6, "ωB97M-V": -1.55}, {"member": "AlMe2Cl", "note": "0.7 per nm²; Al bonded to the surface's F at 1.77 Å, with 1 Zn–F bond of the slab opened; counted from a metastable form of the clean slab; counted from the monomer, though its vapour can be largely dimers; the search also met a lower product of a reaction, at -2.41 eV in r²SCAN+rVV10; its class is unchecked against measurements", "r²SCAN+rVV10": -2.05, "rev-vdW-DF2": -1.69, "RPBE-D3": -1.57, "HSE06-D3": -1.95, "ωB97M-V": -1.99}, {"member": "AlCl3", "note": "0.7 per nm²; Al bonded to the surface's O at 1.74 Å, with 2 Zn–F and 1 Zn–O bonds of the slab opened; counted from a metastable form of the clean slab; counted from the monomer, though its vapour can be largely dimers; the search also met a lower product of a reaction, at -3.04 eV in r²SCAN+rVV10; its class is unchecked against measurements", "r²SCAN+rVV10": -2.4, "rev-vdW-DF2": -1.62, "RPBE-D3": -1.13, "HSE06-D3": -2.15, "ωB97M-V": -2.3}], "agreement": {"margin": 0.05, "all methods": {"on_each_member's_sign": {"agree": 3, "disagree": 0}, "on_each_pair's_order": {"agree": 1, "disagree": 2}}, "rev-vdW-DF2 against r²SCAN+rVV10": {"on_each_member's_sign": {"agree": 3, "disagree": 0}, "on_each_pair's_order": {"agree": 2, "disagree": 1}, "mean_difference": 0.43, "mean_absolute_difference_as_percent_of_the_mean_size": 21.2, "mean_absolute_difference_in_changes_between_members_as_percent_of_their_mean_size": 82.9}, "RPBE-D3 against r²SCAN+rVV10": {"on_each_member's_sign": {"agree": 3, "disagree": 0}, "on_each_pair's_order": {"agree": 1, "disagree": 2}, "mean_difference": 0.647, "mean_absolute_difference_as_percent_of_the_mean_size": 31.9, "mean_absolute_difference_in_changes_between_members_as_percent_of_their_mean_size": 142.1}, "HSE06-D3 against r²SCAN+rVV10": {"on_each_member's_sign": {"agree": 3, "disagree": 0}, "on_each_pair's_order": {"agree": 3, "disagree": 0}, "mean_difference": 0.13, "mean_absolute_difference_as_percent_of_the_mean_size": 6.4, "mean_absolute_difference_in_changes_between_members_as_percent_of_their_mean_size": 27.6}, "ωB97M-V against r²SCAN+rVV10": {"on_each_member's_sign": {"agree": 3, "disagree": 0}, "on_each_pair's_order": {"agree": 3, "disagree": 0}, "mean_difference": 0.0833, "mean_absolute_difference_as_percent_of_the_mean_size": 4.1, "mean_absolute_difference_in_changes_between_members_as_percent_of_their_mean_size": 5.3}}}]}